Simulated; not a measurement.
{"series": "Adsorption of SiH3(NMe2) on H-ended Ge", "what_changes": "the face", "about": "These values are gathered from the members' own records, and the series may have further members that aren't given here. A pair of members is compared in the methods that have both. The methods disagree on it if two put it in opposite orders, each by more than any stated margin, and it's otherwise too close to tell if one is within that margin. Signs are counted likewise. A percentage is null where the mean size is within the margin. Agreement between methods doesn't show that they're right.", "quantities": [{"quantity": "adsorption energy, in eV", "methods_and_checks": ["Plane-wave PAW DFT, with one adsorbate in a periodic slab's cell. A learned potential proposed the poses, r²SCAN+rVV10 relaxed the best, and the other functionals took its lowest structure, which they relaxed again on metals and left as it was elsewhere, so another form may be lower in them. Each value is for the lowest structure found in which the adsorbate stays whole, counted from the clean slab and the free adsorbate, and is negative for binding. A member that reacted in every start, or in effect in its lowest structure, is missing. Reactions weren't searched for and no barrier was calculated, so a member with no remark on a lower product may be only metastable too. Members can also differ in their cell, as each one's coverage shows, and unlike surfaces in their slab's thickness and in how fully they're ended."], "members": [{"member": "Ge(100)-(2×1), with one H on each dimer atom", "note": "0.8 per nm²; no bond to the surface; its class is unchecked against measurements", "r²SCAN+rVV10": -0.37, "rev-vdW-DF2": -0.33, "RPBE-D3": -0.33, "HSE06-D3": -0.5, "ωB97M-V": -0.47}, {"member": "Ge(110), with one H on each top Ge atom", "note": "0.7 per nm²; no bond to the surface; its class is unchecked against measurements", "r²SCAN+rVV10": -0.35, "rev-vdW-DF2": -0.34, "RPBE-D3": -0.35, "HSE06-D3": -0.44, "ωB97M-V": -0.42}, {"member": "Ge(111), with one H on each top Ge atom", "note": "0.8 per nm²; no bond to the surface; its class is unchecked against measurements", "r²SCAN+rVV10": -0.29, "rev-vdW-DF2": -0.3, "RPBE-D3": -0.3, "HSE06-D3": -0.42, "ωB97M-V": -0.34}], "agreement": {"margin": 0.05, "all methods": {"on_each_member's_sign": {"agree": 3, "disagree": 0}, "on_each_pair's_order": {"agree": 0, "disagree": 0, "too_close_to_tell": 3}}, "rev-vdW-DF2 against r²SCAN+rVV10": {"on_each_member's_sign": {"agree": 3, "disagree": 0}, "on_each_pair's_order": {"agree": 0, "disagree": 0, "too_close_to_tell": 3}, "mean_difference": 0.0133, "mean_absolute_difference_as_percent_of_the_mean_size": 5.9, "mean_absolute_difference_in_changes_between_members_as_percent_of_their_mean_size": 62.5}, "RPBE-D3 against r²SCAN+rVV10": {"on_each_member's_sign": {"agree": 3, "disagree": 0}, "on_each_pair's_order": {"agree": 0, "disagree": 0, "too_close_to_tell": 3}, "mean_difference": 0.01, "mean_absolute_difference_as_percent_of_the_mean_size": 5.0, "mean_absolute_difference_in_changes_between_members_as_percent_of_their_mean_size": 62.5}, "HSE06-D3 against r²SCAN+rVV10": {"on_each_member's_sign": {"agree": 3, "disagree": 0}, "on_each_pair's_order": {"agree": 1, "disagree": 0, "too_close_to_tell": 2}, "mean_difference": -0.117, "mean_absolute_difference_as_percent_of_the_mean_size": 34.7, "mean_absolute_difference_in_changes_between_members_as_percent_of_their_mean_size": 50.0}, "ωB97M-V against r²SCAN+rVV10": {"on_each_member's_sign": {"agree": 3, "disagree": 0}, "on_each_pair's_order": {"agree": 2, "disagree": 0, "too_close_to_tell": 1}, "mean_difference": -0.0733, "mean_absolute_difference_as_percent_of_the_mean_size": 21.8, "mean_absolute_difference_in_changes_between_members_as_percent_of_their_mean_size": 62.5}}}]}